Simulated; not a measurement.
{"formula": "Rb2KAt3", "space_group": "P-3m1", "property": "orbital make-up of the electronic states", "method": {"name": "r²SCAN+rVV10, with Löwdin's projections of the states", "program": "our DFT code", "known_error": "In our tests on 61 crystals, our DFT code and VASP agreed within 0.05 eV on a centre and 1 point on a share nine times in ten, but another choice of orbitals often changes a share by 10 to 60% of itself, and typically moves a centre by 0.1 eV, or by 0.3 for an early metal's d and 0.7 for a metal's p."}, "notes": ["Our DFT code projects the states on free atoms' orbitals, made orthogonal by Löwdin's method, and our own script averages over energy, so counts and shares are approximate.", "A shell's centre is the mean energy of the middle 80% of its filled states, over all its element's atoms, and its marks are the means around their 10% and 90% points. Its count includes its share of the bonds, so a formally empty shell has one too.", "Energies are from the valence-band top, and states are counted down to −17 eV. A shell may have gaps between its marks, so its centre is a mean and needn't be a level. Weight in a distant band can pull a mark far out, and the centre too.", "The shares of the highest filled and the lowest empty state are means over any states that are degenerate with them. Those within 0.3 eV can differ, since a flatter band nearby can outweigh that state.", "These states are calculated without spin–orbit coupling, which would split At 6p and Rb 4p.", "The remaining notes are on the crystal's structure and ground state.", "Nearly all the compounds of At from which the hull is built are copies of like elements' compounds, so a missing competing phase is likelier than usual.", "Spin–orbit coupling, left out unless a result names it, is strong in At. In our r²SCAN tests it raised four astatides' formation energies by 0.2 eV per At atom, lowered KAtF₄'s by as much, and narrowed the astatides' gaps by up to 0.9 eV.", "The gap in r²SCAN+rVV10 is typically 20 to 30% too narrow, by our tests.", "With spin–orbit coupling a gap in r²SCAN+rVV10 is usually too narrow, so it needn't be nearer the real one than the gap without."], "caution": "Some of these results are doubtful; see the notes after them.", "values": {"filled_shells": {"Rb 4p": {"electrons_per_atom": 6.0, "centre_eV": -9.83, "lower_mark_eV": -9.9, "upper_mark_eV": -9.8}, "K 3p": {"electrons_per_atom": 6.0, "centre_eV": -12.61, "lower_mark_eV": -12.9, "upper_mark_eV": -12.5}, "At 6p": {"electrons_per_atom": 5.7, "centre_eV": -0.55, "lower_mark_eV": -1.0, "upper_mark_eV": -0.2}}, "shares_within_0.3_eV_of_the_valence_band_top_percent": {"At 6p": 99, "the rest": 1}, "shares_within_0.3_eV_of_the_conduction_band_bottom_percent": {"At 6p": 3, "the rest": 97}, "shares_of_the_highest_filled_state_percent": {"At 6p": 99, "the rest": 1}, "shares_of_the_lowest_empty_state_percent": {"the rest": 100}}, "structure": {"cell": {"a": 5.209, "c": 12.79}, "sites": [["Rb", "2d", "1/3", "2/3", 0.3284], ["K", "1a", 0, 0, 0], ["At", "1b", 0, 0, 0.5], ["At", "2d", "1/3", "2/3", 0.8435]], "relaxed_in": "r²SCAN+rVV10", "starting_structure": "a guess, made by putting other elements into another crystal's structure, with its cell estimated from like compounds, by learned potentials and a fit to DFT's volumes"}, "ground_state": {"method": "r²SCAN+rVV10", "program": "our DFT code", "energy_above_hull_meV_per_atom": 1, "magnetic_order": "none"}, "notes_on_the_results": {"notes": ["The highest energy at which Rb 4p holds most of the states is −9.76 eV, and the next band begins 8.40 eV above that. The highest energy at which K 3p holds most of the states is −12.46 eV, and the next band begins 2.55 eV above that.", "The rest of the states lies in shells that aren't named, such as most elements' outer s, or in no orbital, as between the atoms. At the conduction-band bottom it is so large that the named shells are a poor description. Most metals' empty p shells aren't projected on, so their neighbours' counts and shares take in part of that weight."]}, "run_times": {"this_property": ["Our DFT code, r²SCAN+rVV10 single point with density of states (6 atoms, 108 k-points, 720-point k-mesh for the density of states): 32 s on 16 vCPUs (Intel Xeon)."]}}